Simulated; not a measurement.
{"property": "how strain changes a point defect's energies", "host": "In0.5Ga0.5As ordered in (001) planes", "formula": "InGaAs2", "defect": "Zn on a site of Ga paired with an interstitial H", "symbol": "Zn_Ga–H_i", "method": "Plane-wave PAW DFT, in a supercell of 256 sites with one k-point away from Γ, Gaussian smearing of 0.01 eV and no symmetry, at 0 K and without vibrations, dispersion or spin–orbit coupling. Each charge starts from its own lowest site, structure and spin, which a search of many sites, rebonded shapes and random moves had found in r²SCAN and HSE06, without strain and with an older build. HSE06 relaxed the atoms to 0.005 eV/Å without strain, and to 0.01 at each strain of the series. DD-r²SCAN and r²SCAN each moved the atoms again, without strain. Each method has its own lattice and elastic constants, and its cutoff's middle is 510 eV in HSE06, 570 eV in DD-r²SCAN and 570 eV in r²SCAN. DD-r²SCAN is a dielectric-dependent global hybrid on r²SCAN, whose 8.0% of exact exchange is the inverse of r²SCAN's optical permittivity. Each relaxed cell was searched for lower electronic states. A strained one starts from the unstrained structure and magnetic order, so another form may come lower under strain. Dipoles come from the stress less the perfect supercell's, averaged over the defect's own symmetry.", "known_error": "Against measurements, and as a share of their mean size, HSE06 missed the volumes of 12 dopants in Si, Ge, GaAs and diamond by 20% on average, the pressure shifts of 16 levels in Si, Ge, GaAs and InP by 19%, and the traceless dipoles of 6 defects in Si and diamond by 26%, with every clear sign right. Most of those levels' shifts are largely the band's own. No other host was checked, and so no oxide or nitride.", "definitions": "Strain and stress are positive in tension. The conventional cell's a lies along x and its b in the plane of x and y, and tensors are listed as xx, yy, zz, yz, xz and xy. The elastic dipole is minus the formation energy's slope in the strain, with the atoms' chemical potentials fixed. The relaxation volume is that energy's slope in the pressure, where 1 Å³ is 6.24 meV/GPa. It's the crystal's change of volume at a fixed number of sites. An atom's listed neighbours are only its nearest, and may leave out bonds that are over about a tenth longer. This ordered cell's [1 0 0] is zinc blende's [1 1 0]. Under biaxial strain the crystal is a film on the named plane with a free face, and under uniaxial stress a bar along the named direction with free sides, both by linear elasticity. Slopes are for the printed orientation under each equivalent plane or direction. The series takes at each sign the one that lowers the energy most, as if the defect could turn. The values hold only for the printed form and its copies under the host's symmetry. Any form on an unlike site or along an unlike bond wasn't strained, though it can lie close in energy and have slopes of the other sign.", "notes": ["In HSE06's lowest form at the charge 0, the H that has 1 As at 1.52 Å also has 1 Zn at 2.03 Å, at the bond's other end."], "host_crystal": {"space_group": "P-4m2", "a_b_c_Å": {"HSE06": [4.16, 4.16, 5.926], "DD-r²SCAN": [4.145, 4.145, 5.91], "r²SCAN": [4.153, 4.153, 5.922]}, "volume_per_atom_Å3": {"HSE06": 25.64, "DD-r²SCAN": 25.38, "r²SCAN": 25.54}, "bulk_modulus_GPa": {"HSE06": 64, "DD-r²SCAN": 66, "r²SCAN": 64}, "elastic_constants_in_HSE06_GPa": {"C11": 119, "C12": 24, "C13": 47, "C33": 100, "C44": 47, "C66": 25}, "band_gap_eV": {"HSE06": 0.61, "DD-r²SCAN": 0.67, "r²SCAN": 0.3}, "gap_under_pressure_meV_per_GPa": {"HSE06": 103.5, "DD-r²SCAN": 99.6, "r²SCAN": 96.0}}, "states": [{"charge": 0, "net_spin_μB": 0, "structure_in_HSE06": {"point_group_within_0.04_Å": "m", "in_words": "One Zn has 1 H at 2.03 Å and 3 As at 2.41 to 2.44 Å, and lies 0.58 Å from a site of Ga, which in the perfect crystal has 4 neighbours at a mean 2.49 Å. One H lies between the sites, with 1 As at 1.52 Å. The host's other largest moves are As by 0.45 Å.", "nearest_atoms_Å": ["Zn 0.91 0.00 0.45", "H -0.91 0.00 -0.46", "As -2.07 0.00 -1.44", "As 2.61 0.00 -1.25", "As 0.41 -2.12 1.54", "As 0.41 2.12 1.54"]}, "Bader_charges_and_volumes_in_HSE06": "Zn +0.62 e and 17.0 Å³; H -0.28 e and 8.0 Å³; the perfect host's As -0.83 e and 31.3 Å³; the perfect host's Ga +0.82 e and 17.1 Å³; the perfect host's In +0.84 e and 22.8 Å³", "elastic_dipole_eV": {"HSE06": [6.9, 3.5, 3.6, 0.0, 0.4, 0.0], "DD-r²SCAN": [6.6, 3.4, 3.5, 0.0, 0.3, 0.0], "r²SCAN": [6.3, 3.2, 3.3, 0.0, 0.3, 0.0]}, "relaxation_volume_Å3": {"HSE06": 11.8, "DD-r²SCAN": 10.9, "r²SCAN": 10.7}, "slopes_of_the_formation_energy": {"meV_per_%_of_biaxial_strain": {"(0 0 1)": {"HSE06": -69, "DD-r²SCAN": -67, "r²SCAN": -63}}, "meV_per_%_of_strain_under_uniaxial_stress": {"[1 0 0]": {"HSE06": -51, "DD-r²SCAN": -49, "r²SCAN": -47}, "[0 1 0]": {"HSE06": -17, "DD-r²SCAN": -16, "r²SCAN": -15}}}}], "agreement_of_the_methods": "Each of the defect's volumes and slopes has 3 methods. Of the 4 that aren't close to zero, they agree on every sign, and their range is a median 9% of the largest size.", "series_in_HSE06": {"hydrostatic_pressure": {"volume_change_%": [-1.5, 0.0, 1.5], "pressure_GPa": [1.0, 0.0, -0.92], "band_gap_eV": [0.708, 0.608, 0.509], "charge_0": {"change_in_formation_energy_meV": [71, 0, -70], "mean_distance_from_Zn_to_its_1_nearest_H_Å": [2.0, 2.028, 2.056], "mean_distance_from_H_to_its_1_nearest_As_Å": [1.517, 1.519, 1.521]}}, "biaxial_strain_on_(0 0 1)": {"strain_%": [-2.0, -1.0, 0.0, 1.0, 2.0], "stress_GPa": [-2.12, -1.02, 0.0, 0.96, 1.85], "volume_change_per_unit_strain": 1.05, "band_gap_eV": [0.675, 0.645, 0.608, 0.566, 0.484], "charge_0": {"change_in_formation_energy_meV": [131, 68, 0, -71, -144], "mean_distance_from_Zn_to_its_1_nearest_H_Å": [1.976, 2.001, 2.028, 2.064, 2.098], "mean_distance_from_H_to_its_1_nearest_As_Å": [1.515, 1.516, 1.519, 1.521, 1.521]}}, "uniaxial_stress_along_[1 0 0]_unless_another_is_named": {"strain_%": [-1.0, 0.0, 1.0], "stress_GPa": [-0.99, 0.0, 0.95], "volume_change_per_unit_strain": 0.52, "band_gap_eV": [0.587, 0.608, 0.552], "charge_0": {"direction": ["[0 1 0]", null, "[1 0 0]"], "change_in_formation_energy_meV": [17, 0, -53], "mean_distance_from_Zn_to_its_1_nearest_H_Å": [2.029, 2.028, 2.065], "mean_distance_from_H_to_its_1_nearest_As_Å": [1.519, 1.519, 1.52]}}}, "run_times": ["HSE06 relaxation and search for lower states of the perfect supercell, in the DFT code (256 atoms): 148 s on one H200.", "HSE06 relaxation and search for lower states, in the DFT code (257 atoms): 173 s on one H100.", "HSE06 relaxations and searches for lower states under strain of the perfect supercell, in the DFT code, 4 runs (256 atoms): 276 to 542 s each on one H200.", "HSE06 relaxations and searches for lower states under strain, in the DFT code (257 atoms): 1,314 s on one H100.", "DD-r²SCAN relaxation and search for lower states of the perfect supercell, in the DFT code (256 atoms): 181 s on one H200.", "DD-r²SCAN relaxation and search for lower states, in the DFT code (257 atoms): 227 s on one H100.", "r²SCAN relaxation and search for lower states of the perfect supercell, in the DFT code (256 atoms): 407 s on 32 vCPUs (AMD EPYC).", "r²SCAN relaxation and search for lower states, in the DFT code (257 atoms): 878 s on 32 vCPUs (AMD EPYC 9755)."]}